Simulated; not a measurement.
{"material": "Pnnm RuP₂(101) on Pnnm CaCl₂(010)", "family": "junctions of semiconductors and insulators", "design": {"substrate": "CaCl2", "film": "RuP2", "fit": 1}, "method": "One abrupt interface between two stoichiometric slabs in vacuum, at 0 K, with the film strained to the substrate. Indices are on the axes of each space group's standard setting. Each crystal was relaxed beforehand in r²SCAN+rVV10 in VASP. The learned potential PET-MAD ranked its faces and endings, and with D3 chose the arrangement, and but for magnetic metals and some other magnets set the film's thinning and inner displacements and each slab's far face, which DFT holds as they are. r²SCAN+rVV10 in our DFT code (PAW, 480 eV, dipole correction) relaxed up to 6 Å on each side of the interface, and the same atoms of each slab alone, for up to three pairs of endings. The values are those of the pair with the highest work of separation less the cost of its two cuts, which is the potential's less what the bare slabs gain in DFT. Band edges are those of the unstrained bulk crystals in HSE06, plus any spin–orbit shift from r²SCAN in VASP, lined up by the atoms' potentials in each slab's middle, and followed to the interface along any field there.", "check_against_measurements": {"summary": "The valence offsets were compared with published measurements on 103 pairs, whatever face was measured, and the conduction offsets on 40, many of them derived from measured gaps. They were 0.91 and 0.93 eV off (root mean square). Half of the valence offsets were within 0.38 eV, but 19 missed by over 1 eV, and the worst by 3.9 eV. Sorted afterwards, those with a face that is said to be made neutral by a partly filled plane, or with a warning of a field, did no better than predicting no change, and those with a gap of over 6 eV were about 1.2 eV off. The work and the dipole are unchecked. About a fifth of the library was added after this comparison: most of its magnets, ordered alloys and semimetals, every crystal of over 24 atoms, and those with Pr, Nd or a noble gas.", "properties": {"valence offset": {"bar": "missed, with a mean error in a change of 0.92 eV, against a bar of 0.35 and 1.76 for predicting no change", "least_change_taken_as_resolved": "0.95 eV"}, "conduction offset": {"bar": "missed, with a mean error in a change of 0.70 eV, against a bar of 0.35 and 1.42 for predicting no change", "least_change_taken_as_resolved": "0.95 eV"}}}, "warnings": ["Nothing tests how far the two crystals would react in time, or whether this interface could be grown. Other faces, endings or oxygen contents can give very different values."], "caution": "Some of these results are doubtful; see the notes after them.", "substrate": {"formula": "CaCl2", "space_group": "Pnnm", "lattice_lengths_A": [6.204, 6.471, 4.142], "face": "(010)", "cells_in_the_ending": 1, "outer_planes_before_relaxing": "Cl, Ca at 1.1 Å, Cl at 2.2 Å", "on_the_relaxed_bare_face": "each element's outermost atom lies at a depth of 0.0 Å for Cl and 1.3 Å for Ca", "hse06_gap_eV": 7.04, "r2scan_rvv10_gap_without_spin_orbit_coupling_eV": 6.0, "spin_orbit_coupling_included": false, "bare_ionisation_energy_eV": 8.97, "bare_electron_affinity_eV": 1.93}, "film": {"formula": "RuP2", "space_group": "Pnnm", "lattice_lengths_A": [5.105, 5.891, 2.889], "face": "(101)", "cells_in_the_ending": 1, "outer_planes_before_relaxing": "P₂, Ru₂ at 0.4 Å, P₂ at 0.8 Å, P₂ at 2.5 Å", "on_the_relaxed_bare_face": "each element's outermost atom lies at a depth of 0.0 Å for P and 0.4 Å for Ru", "note": "The lattice lengths are the unstrained crystal's, and the bare levels the strained film's.", "hse06_gap_eV": 1.05, "r2scan_rvv10_gap_without_spin_orbit_coupling_eV": 0.61, "spin_orbit_coupling_included": true, "bare_ionisation_energy_eV": 5.53, "bare_electron_affinity_eV": 4.48}, "fit": "3 cells of RuP₂(101) on 4 of CaCl₂(010), with [11-1] along [001], in 102.8 Å² and 234 atoms; the film is strained by −0.2% and −0.7% in the plane and +0.3% along its normal", "values": {"valence_offset_eV": 2.76, "conduction_offset_eV": -3.24, "work_of_separation_J_per_m2": 0.48, "shortest_distance_across_A": 2.52, "interface_dipole_eV": -0.68, "alignment": "straddling (type I), with the lower conduction edge in RuP₂ and the higher valence edge in RuP₂"}, "standard_errors": {}, "definitions": {"valence_offset_eV": "The film's valence edge less the substrate's.", "conduction_offset_eV": "The film's conduction edge less the substrate's.", "work_of_separation_J_per_m2": "The energy to part the interface into two relaxed slabs, with the film still strained.", "shortest_distance_across_A": "The shortest distance between an atom of the substrate and one of the film.", "interface_dipole_eV": "How far joining raises the film's levels against the substrate's, from where a common vacuum level puts them."}, "search": ["the learned potential PET-MAD, with D3's dispersion, relaxed 32 placings, and has a work of separation of 0.43 J/m² for this one", "CaCl₂ ends, before relaxing and in one cell of its face, in Cl, Ca at 1.1 Å, Cl at 2.2 Å", "RuP₂ ends, before relaxing and in one cell of its face, in P₂, Ru₂ at 0.4 Å, P₂ at 0.8 Å, P₂ at 2.5 Å"], "other_endings": [], "bonding": "shortest distance across 2.52 Å (Ru–Cl, the film's atom first); contacts within 1.17 times their covalent radii and 0.7 Å of both atoms' shortest: Ru–Cl 2.9 per nm² at 2.52–2.60 Å, P–Ca 2.9 per nm² at 2.94–3.14 Å", "structure": {"cell_A": [[-8.285, 0.0, 0.0], [-4.142, -12.407, 0.0], [0.0, 0.0, 56.0]], "symbols": "Cl Ca Cl Cl Ca Cl Cl Ca Cl Cl Ca Cl Cl Ca Cl Cl Ca Cl Cl Ca Cl Cl Ca Cl Cl Ca Cl Cl Ca Cl Cl Ca Cl Cl Ca Cl Cl Ca Cl Cl Ca Cl Cl Ca Cl Cl Ca Cl Cl Ca Cl Cl Ca Cl Cl Ca Cl Cl Ca Cl Cl Ca Cl Cl Ca Cl Cl Ca Cl Cl Ca Cl P P Ru Ru P P P P Ru Ru P P P P Ru Ru P P P P Ru Ru P P P P Ru Ru P P P P Ru Ru P P P P Ru Ru P P P P Ru Ru P P P P Ru Ru P P P P Ru Ru P P P P Ru Ru P P P P Ru Ru P P P P Ru Ru P P P P Ru Ru P P P P Ru Ru P P P P Ru Ru P P P P Ru Ru P P P P Ru Ru P P P P Ru Ru P P P P Ru Ru P P P P Ru Ru P P P P Ru Ru P P P P Ru Ru P P P P Ru Ru P P P P Ru Ru P P P P Ru Ru P P P P Ru Ru P P", "substrate_atoms": 72, "positions_from_the_learned_potential_A": [[-8.28, -2.01, 7.48], [-6.21, -3.06, 8.77], [-8.28, -4.66, 9.72], [-6.21, -1.5, 10.97], [-8.28, -6.2, 11.96], [-6.21, -4.78, 13.03], [-8.28, -1.68, 14.11], [-6.21, -3.1, 15.19], [-8.28, -4.52, 16.27], [-6.21, -1.42, 17.34], [-8.28, -6.2, 18.43], [-6.21, -4.78, 19.51], [-8.28, -1.68, 20.58], [-6.23, -3.12, 21.61], [-8.3, -4.67, 22.48], [-6.31, -1.26, 23.52], [-8.31, -5.92, 24.86], [-6.38, -3.96, 25.51], [-4.14, -2.01, 7.48], [-2.07, -3.06, 8.77], [-4.14, -4.66, 9.72], [-2.07, -1.5, 10.97], [-4.14, -6.2, 11.96], [-2.07, -4.78, 13.03], [-4.14, -1.68, 14.11], [-2.07, -3.1, 15.19], [-4.14, -4.52, 16.27], [-2.07, -1.42, 17.34], [-4.14, -6.2, 18.43], [-2.07, -4.78, 19.51], [-4.14, -1.68, 20.58], [-2.06, -3.12, 21.58], [-4.14, -4.56, 22.61], [-1.93, -1.41, 23.63], [-4.2, -5.83, 24.98], [-2.01, -4.19, 25.64], [-8.28, -8.22, 7.48], [-6.21, -9.26, 8.77], [-8.28, -10.86, 9.72], [-6.21, -7.7, 10.97], [-8.28, -12.41, 11.96], [-6.21, -10.98, 13.03], [-8.28, -7.88, 14.11], [-6.21, -9.31, 15.19], [-8.28, -10.73, 16.27], [-6.21, -7.63, 17.34], [-4.14, 0.0, 18.43], [-6.21, -10.98, 19.51], [-8.28, -7.88, 20.58], [-6.23, -9.26, 21.75], [-8.27, -10.77, 22.74], [-6.19, -7.49, 24.02], [-4.1, -0.41, 24.82], [-6.41, -11.0, 25.68], [-4.14, -8.22, 7.48], [-10.35, -9.26, 8.77], [-4.14, -10.86, 9.72], [-10.35, -7.7, 10.97], [-12.43, -12.41, 11.96], [-10.36, -10.98, 13.03], [-4.14, -7.88, 14.11], [-10.36, -9.31, 15.19], [-4.14, -10.73, 16.27], [-10.36, -7.63, 17.34], [0.0, 0.0, 18.43], [-10.36, -10.98, 19.51], [-4.14, -7.88, 20.58], [-10.34, -9.27, 21.76], [-4.15, -10.65, 22.82], [-10.43, -7.51, 24.04], [-0.03, -0.01, 24.93], [-10.16, -11.19, 25.67], [-7.86, -12.27, 48.52], [-6.78, -9.22, 48.51], [-1.62, -3.07, 48.1], [-5.85, -11.26, 48.1], [-3.72, -10.28, 47.99], [-0.64, -0.95, 48.0], [-6.83, -11.29, 46.1], [-5.8, -8.19, 46.1], [-8.9, -1.98, 45.67], [-4.75, -10.25, 45.67], [-2.67, -0.95, 45.3], [-12.01, -12.31, 45.3], [-5.81, -10.27, 43.59], [-8.92, -11.32, 43.6], [-7.88, -0.97, 43.19], [-3.73, -0.97, 43.19], [-5.79, -12.33, 42.78], [-10.97, -11.29, 42.78], [-4.81, -9.27, 41.07], [-7.92, -10.32, 41.08], [-11.02, -12.37, 40.67], [-6.87, -12.37, 40.66], [-4.79, -11.33, 40.25], [-1.68, -2.02, 40.25], [-7.95, -12.4, 38.55], [-6.91, -9.32, 38.56], [-1.73, -3.1, 38.15], [-5.87, -11.37, 38.14], [-3.78, -10.33, 37.73], [-0.68, -1.01, 37.73], [-6.94, -11.39, 36.03], [-5.91, -8.31, 36.04], [-0.72, -2.09, 35.62], [-4.86, -10.36, 35.62], [-2.78, -1.05, 35.21], [-7.96, -0.01, 35.21], [-5.94, -10.39, 33.51], [-9.04, -11.44, 33.52], [-8.0, -1.09, 33.1], [-3.86, -1.09, 33.1], [-1.78, -0.05, 32.69], [-11.1, -11.41, 32.69], [-4.93, -9.38, 31.01], [-8.0, -10.44, 31.01], [-6.97, -0.08, 30.59], [-2.83, -0.08, 30.57], [-4.9, -11.43, 30.15], [-1.8, -2.15, 30.1], [-3.93, -0.14, 28.39], [-7.0, -9.4, 28.43], [-10.16, -11.44, 28.16], [-5.98, -11.49, 28.11], [-3.94, -10.47, 28.01], [-0.79, -1.18, 27.63], [-7.86, -4.0, 48.52], [-6.78, -0.95, 48.51], [-5.76, -7.2, 48.1], [-5.85, -2.98, 48.1], [-3.72, -2.01, 47.99], [-4.78, -5.08, 48.0], [-6.83, -3.02, 46.1], [-9.94, -12.33, 46.1], [-4.76, -6.11, 45.67], [-4.75, -1.98, 45.67], [-6.82, -5.09, 45.3], [-3.72, -4.04, 45.3], [-5.81, -2.0, 43.59], [-8.92, -3.05, 43.6], [-3.74, -5.1, 43.19], [-7.88, -5.1, 43.19], [-5.79, -4.06, 42.78], [-2.69, -3.02, 42.78], [-4.81, -0.99, 41.07], [-7.92, -2.05, 41.08], [-2.73, -4.1, 40.67], [-6.87, -4.1, 40.66], [-4.79, -3.06, 40.25], [-5.83, -6.15, 40.25], [-7.95, -4.13, 38.55], [-6.91, -1.04, 38.56], [-5.87, -7.23, 38.15], [-5.87, -3.1, 38.14], [-3.78, -2.06, 37.73], [-4.82, -5.15, 37.73], [-6.94, -3.12, 36.03], [-5.91, -0.04, 36.04], [-4.87, -6.23, 35.62], [-4.86, -2.09, 35.62], [-6.92, -5.19, 35.21], [-3.82, -4.15, 35.21], [-5.94, -2.12, 33.51], [-9.04, -3.17, 33.52], [-3.86, -5.23, 33.1], [-8.0, -5.22, 33.1], [-5.92, -4.18, 32.69], [-2.81, -3.14, 32.69], [-4.92, -1.11, 30.97], [-8.02, -2.15, 30.98], [-2.85, -4.2, 30.6], [-6.99, -4.21, 30.6], [-4.92, -3.16, 30.12], [-5.94, -6.29, 30.19], [-8.07, -4.25, 28.43], [-7.02, -1.17, 28.36], [-1.88, -3.23, 28.13], [-5.95, -3.28, 28.13], [-3.93, -2.14, 27.56], [-4.93, -5.34, 27.86], [-3.72, -8.14, 48.52], [-2.64, -5.08, 48.51], [-9.9, -11.34, 48.1], [-9.99, -7.12, 48.1], [-7.86, -6.14, 47.99], [-8.92, -9.22, 48.0], [-2.69, -7.16, 46.1], [-1.66, -4.06, 46.1], [-8.9, -10.25, 45.67], [-8.89, -6.12, 45.67], [-10.96, -9.22, 45.3], [-7.87, -8.18, 45.3], [-9.96, -6.13, 43.59], [-4.78, -7.19, 43.6], [-7.88, -9.24, 43.19], [-3.73, -9.24, 43.19], [-9.94, -8.2, 42.78], [-6.83, -7.16, 42.78], [-8.95, -5.13, 41.07], [-3.77, -6.18, 41.08], [-6.88, -8.24, 40.67], [-11.01, -8.23, 40.66], [-8.93, -7.19, 40.25], [-9.97, -10.29, 40.25], [-3.8, -8.26, 38.55], [-2.77, -5.18, 38.56], [-10.01, -11.37, 38.15], [-10.01, -7.23, 38.14], [-7.93, -6.19, 37.73], [-8.96, -9.28, 37.73], [-2.8, -7.26, 36.03], [-1.76, -4.18, 36.04], [-9.01, -10.36, 35.62], [-9.0, -6.23, 35.62], [-11.06, -9.32, 35.21], [-7.96, -8.28, 35.21], [-10.08, -6.26, 33.51], [-4.9, -7.31, 33.52], [-8.0, -9.36, 33.1], [-3.86, -9.36, 33.1], [-10.06, -8.32, 32.69], [-6.95, -7.28, 32.69], [-9.07, -5.23, 31.01], [-3.88, -6.3, 31.02], [-6.98, -8.36, 30.64], [-2.86, -8.35, 30.64], [-9.06, -7.29, 30.22], [-10.06, -10.42, 30.19], [-3.91, -8.33, 28.37], [-2.85, -5.32, 28.48], [-6.0, -7.32, 28.21], [-10.07, -7.38, 28.23], [-8.04, -6.35, 27.78], [-9.12, -9.38, 27.95]], "relaxed_positions_A": [[-8.28, -2.01, 7.48], [-6.21, -3.06, 8.77], [-8.28, -4.66, 9.72], [-6.21, -1.5, 10.97], [-8.28, -6.2, 11.96], [-6.21, -4.78, 13.03], [-8.28, -1.68, 14.11], [-6.21, -3.1, 15.19], [-8.28, -4.52, 16.27], [-6.21, -1.42, 17.34], [-8.28, -6.2, 18.43], [-6.21, -4.78, 19.51], [-8.28, -1.68, 20.58], [-6.24, -3.13, 21.63], [-8.33, -4.68, 22.45], [-6.35, -1.27, 23.56], [-8.3, -5.98, 24.81], [-6.41, -4.08, 25.38], [-4.14, -2.01, 7.48], [-2.07, -3.06, 8.77], [-4.14, -4.66, 9.72], [-2.07, -1.5, 10.97], [-4.14, -6.2, 11.96], [-2.07, -4.78, 13.03], [-4.14, -1.68, 14.11], [-2.07, -3.1, 15.19], [-4.14, -4.52, 16.27], [-2.07, -1.42, 17.34], [-4.14, -6.2, 18.43], [-2.07, -4.78, 19.51], [-4.14, -1.68, 20.58], [-2.06, -3.09, 21.57], [-4.11, -4.54, 22.58], [-1.9, -1.48, 23.73], [-4.23, -5.84, 24.91], [-1.98, -4.28, 25.69], [-8.28, -8.22, 7.48], [-6.21, -9.26, 8.77], [-8.28, -10.86, 9.72], [-6.21, -7.7, 10.97], [-8.28, -12.41, 11.96], [-6.21, -10.98, 13.03], [-8.28, -7.88, 14.11], [-6.21, -9.31, 15.19], [-8.28, -10.73, 16.27], [-6.21, -7.63, 17.34], [-4.14, 0.0, 18.43], [-6.21, -10.98, 19.51], [-8.28, -7.88, 20.58], [-6.24, -9.27, 21.72], [-8.27, -10.77, 22.76], [-6.19, -7.57, 24.0], [-4.12, -0.48, 24.86], [-6.44, -11.05, 25.71], [-4.14, -8.22, 7.48], [-10.35, -9.26, 8.77], [-4.14, -10.86, 9.72], [-10.35, -7.7, 10.97], [-12.43, -12.41, 11.96], [-10.36, -10.98, 13.03], [-4.14, -7.88, 14.11], [-10.36, -9.31, 15.19], [-4.14, -10.73, 16.27], [-10.36, -7.63, 17.34], [0.0, 0.0, 18.43], [-10.36, -10.98, 19.51], [-4.14, -7.88, 20.58], [-10.33, -9.28, 21.74], [-4.16, -10.65, 22.81], [-10.45, -7.55, 24.03], [-0.04, 0.06, 24.9], [-10.15, -11.18, 25.7], [-7.82, -12.39, 48.58], [-6.74, -9.33, 48.57], [-1.58, -3.18, 48.16], [-5.8, -11.37, 48.15], [-3.68, -10.39, 48.05], [-0.6, -1.06, 48.05], [-6.79, -11.41, 46.16], [-5.76, -8.31, 46.16], [-8.86, -2.09, 45.73], [-4.7, -10.37, 45.73], [-2.63, -1.07, 45.36], [-11.97, -12.43, 45.35], [-5.77, -10.38, 43.65], [-8.88, -11.44, 43.66], [-7.84, -1.08, 43.25], [-3.69, -1.08, 43.25], [-5.75, -12.45, 42.84], [-10.93, -11.41, 42.83], [-4.77, -9.38, 41.13], [-7.88, -10.43, 41.14], [-10.98, -12.49, 40.73], [-6.83, -12.49, 40.72], [-4.75, -11.45, 40.31], [-1.64, -2.13, 40.31], [-7.9, -12.51, 38.61], [-6.87, -9.43, 38.62], [-1.69, -3.21, 38.2], [-5.82, -11.48, 38.2], [-3.74, -10.44, 37.79], [-0.64, -1.13, 37.79], [-6.9, -11.51, 36.09], [-5.87, -8.43, 36.1], [-0.68, -2.21, 35.68], [-4.82, -10.48, 35.68], [-2.74, -1.17, 35.27], [-7.92, -0.13, 35.27], [-5.89, -10.51, 33.57], [-9.0, -11.56, 33.57], [-7.96, -1.21, 33.16], [-3.81, -1.2, 33.16], [-1.73, -0.16, 32.75], [-11.06, -11.53, 32.75], [-4.89, -9.5, 31.07], [-7.96, -10.57, 31.08], [-6.94, -0.21, 30.64], [-2.8, -0.19, 30.62], [-4.86, -11.58, 30.26], [-1.77, -2.26, 30.19], [-3.86, -0.25, 28.42], [-6.87, -9.47, 28.46], [-10.1, -11.51, 28.22], [-5.87, -11.6, 28.1], [-3.85, -10.53, 28.1], [-0.78, -1.26, 27.87], [-7.82, -4.12, 48.58], [-6.74, -1.06, 48.57], [-5.72, -7.32, 48.16], [-5.8, -3.1, 48.15], [-3.68, -2.12, 48.05], [-4.74, -5.2, 48.05], [-6.79, -3.14, 46.16], [-9.9, -12.44, 46.16], [-4.71, -6.23, 45.73], [-4.7, -2.1, 45.73], [-6.78, -5.2, 45.36], [-3.68, -4.16, 45.35], [-5.77, -2.11, 43.65], [-8.88, -3.17, 43.66], [-3.7, -5.22, 43.25], [-7.83, -5.22, 43.25], [-5.75, -4.18, 42.84], [-2.65, -3.14, 42.83], [-4.77, -1.11, 41.13], [-7.88, -2.16, 41.14], [-2.69, -4.22, 40.73], [-6.83, -4.21, 40.72], [-4.75, -3.17, 40.31], [-5.78, -6.27, 40.31], [-7.9, -4.24, 38.61], [-6.87, -1.16, 38.62], [-5.83, -7.35, 38.2], [-5.82, -3.21, 38.2], [-3.74, -2.17, 37.79], [-4.78, -5.26, 37.79], [-6.9, -3.24, 36.09], [-5.87, -0.16, 36.1], [-4.82, -6.34, 35.68], [-4.82, -2.21, 35.68], [-6.88, -5.3, 35.27], [-3.78, -4.26, 35.27], [-5.89, -2.24, 33.57], [-9.0, -3.29, 33.57], [-3.82, -5.34, 33.16], [-7.96, -5.34, 33.16], [-5.88, -4.3, 32.75], [-2.77, -3.26, 32.75], [-4.88, -1.24, 31.03], [-7.99, -2.29, 31.05], [-2.81, -4.33, 30.62], [-6.96, -4.33, 30.65], [-4.87, -3.28, 30.15], [-5.91, -6.38, 30.24], [-7.98, -4.32, 28.42], [-6.91, -1.26, 28.42], [-1.77, -3.3, 28.09], [-5.88, -3.33, 28.15], [-3.87, -2.2, 27.47], [-4.84, -5.4, 27.75], [-3.68, -8.25, 48.58], [-2.6, -5.2, 48.57], [-9.86, -11.46, 48.16], [-9.95, -7.24, 48.15], [-7.82, -6.26, 48.05], [-8.88, -9.34, 48.05], [-2.65, -7.27, 46.16], [-1.61, -4.17, 46.16], [-8.86, -10.36, 45.73], [-8.85, -6.23, 45.73], [-10.92, -9.34, 45.36], [-7.82, -8.29, 45.35], [-9.91, -6.25, 43.65], [-4.74, -7.3, 43.66], [-7.84, -9.35, 43.25], [-3.69, -9.35, 43.25], [-9.9, -8.31, 42.84], [-6.79, -7.27, 42.83], [-8.91, -5.25, 41.13], [-3.73, -6.3, 41.14], [-6.83, -8.35, 40.73], [-10.97, -8.35, 40.72], [-8.89, -7.31, 40.31], [-9.93, -10.4, 40.31], [-3.76, -8.38, 38.61], [-2.73, -5.3, 38.62], [-9.97, -11.48, 38.2], [-9.97, -7.35, 38.2], [-7.89, -6.31, 37.79], [-8.92, -9.4, 37.79], [-2.76, -7.37, 36.09], [-1.72, -4.29, 36.1], [-8.97, -10.48, 35.68], [-8.96, -6.34, 35.68], [-11.02, -9.44, 35.27], [-7.92, -8.4, 35.27], [-10.04, -6.37, 33.57], [-4.86, -7.42, 33.57], [-7.96, -9.48, 33.16], [-3.81, -9.48, 33.16], [-10.02, -8.44, 32.75], [-6.91, -7.39, 32.75], [-9.03, -5.34, 31.05], [-3.85, -6.42, 31.08], [-6.95, -8.49, 30.66], [-2.82, -8.47, 30.68], [-9.0, -7.42, 30.29], [-10.03, -10.52, 30.3], [-3.82, -8.37, 28.46], [-2.79, -5.4, 28.52], [-5.89, -7.37, 28.24], [-9.95, -7.45, 28.26], [-7.97, -6.42, 27.74], [-9.02, -9.46, 28.09]], "largest_force_eV_per_A": 0.049}, "notes_on_the_results": {"warnings": ["The slab of RuP₂ carries a field, by which its levels are put 0.15 eV lower at the interface than in its middle. The values are less sure for that.", "Alone, the slab of RuP₂ has states deep in its gap, as a face that isn't fully reconstructed does. Its bare levels, the dipole and the work may therefore be far from a real surface's, and so may the line-up where the crystals hardly bond.", "The joined cell has next to no gap in r²SCAN, so the offsets depend on how the states there are filled."]}, "run_times": ["structure search with the learned potential PET-MAD and D3 (234 atoms): 451 s on 16 vCPUs (AMD EPYC).", "r²SCAN+rVV10 potentials and edges of a bulk crystal in our DFT code, 2 runs (6 atoms): 4 to 6 s each on 16 vCPUs (AMD EPYC).", "HSE06 band edges of a bulk crystal in our DFT code, 2 runs (6 atoms): 5 to 8 s each on 16 vCPUs (AMD EPYC).", "r²SCAN+rVV10 relaxation of a slab in our DFT code, 3 runs (72 to 234 atoms): 43 to 3,246 s each on 16 vCPUs (Intel Xeon).", "r²SCAN+rVV10 single point of a slab in our DFT code, 3 runs (72 to 234 atoms): 140 to 488 s each on 16 vCPUs (AMD EPYC, Intel Xeon)."]}